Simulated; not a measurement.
{"material": "Fm-3m AcH₂(111) on Pnma GeS(001)", "family": "metals on semiconductors and insulators", "design": {"substrate": "GeS", "film": "AcH2", "fit": 1}, "method": "One abrupt interface between two stoichiometric slabs in vacuum, at 0 K, with the film strained to the substrate. Indices are on the axes of each space group's standard setting. Each crystal was relaxed beforehand in r²SCAN+rVV10 in VASP. The learned potential PET-MAD ranked its faces and endings, and with D3 chose the arrangement, and but for magnetic metals and some other magnets set the film's thinning and inner displacements and each slab's far face, which DFT holds as they are. r²SCAN+rVV10 in our DFT code (PAW, 480 eV, dipole correction) relaxed up to 6 Å on each side of the interface, and the same atoms of each slab alone, for up to three pairs of endings. The values are those of the pair with the highest work of separation less the cost of its two cuts, which is the potential's less what the bare slabs gain in DFT. Band edges are those of the unstrained bulk crystals in HSE06, plus any spin–orbit shift from r²SCAN in VASP, lined up by the atoms' potentials in each slab's middle, and followed to the interface along any field there.", "check_against_measurements": {"summary": "The barriers were compared with published measurements on 249 pairs, whatever face was measured and with a pair's two barriers related by its measured gap, and were 0.45 eV off for electrons and 0.53 for holes (root mean square), with the largest misses on wide gaps. Their differences between two substrates under one metal beat predicting none, though for electrons only narrowly without the gaps of over 5 eV, but those between two metals on one substrate didn't: they were 0.44 eV off against 0.38, though 70% of those measured at 0.2 eV or more had the right sign. The works were compared with those of 62 pairs, mostly from liquid drops on ceramics or glass and then raised by 28% (the median by which the solid metals' calculated surface energies exceed their liquids' measured surface tensions), and were 0.76 J/m² too high on average, most of all on nitrides, SiC and diamond, and their differences were worse than predicting none (1.04 against 0.54 J/m²). The dipole is unchecked. Where two metals' barriers were calculated to differ by 0.65 eV or more, the measured difference was typically a third of that, so a ranking of metals is the calculation's, and may not hold in real contacts. The 25 electron barriers that were calculated at 0.6 eV or less, with 1.5 eV or more for holes, were 0.5 eV too low on average. About a fifth of the library was added after this comparison: most of its magnets, ordered alloys and semimetals, every crystal of over 24 atoms, and those with Pr, Nd or a noble gas. Eleven electron barriers with those metals, seven of them Cr's, were then 0.77 eV off, or 0.43 without Cr on BN, which was 2.2 eV too low. Three more were stopped unfinished.", "properties": {"electron barrier": {"bar": "missed, with an error in a change of substrate of 0.63 eV, against a bar of 0.40 and 1.31 for predicting no change", "least_change_taken_as_resolved": "0.65 eV"}, "hole barrier": {"bar": "missed, with an error in a change of substrate of 0.80 eV, against a bar of 0.40 and 1.71 for predicting no change", "least_change_taken_as_resolved": "0.8 eV"}}, "failed": {"a barrier's change between two metals on one substrate": "an error of 0.44 eV, against a bar of 0.40 and 0.38 for predicting no change", "work of separation": "an error in a change of 1.04 J/m², against a bar of 0.45 and 0.54 for predicting no change"}}, "known_limit": "Against measurements of liquid metals on crystals with a gap, this method's works of separation did worse than predicting no change. They are those of ideal, clean faces, and can be many times the measured ones, above all on diamond, SiC and nitrides.", "warnings": ["Nothing tests how far the two crystals would react in time, or whether this interface could be grown. Other faces, endings or oxygen contents can give very different values."], "caution": "Some of these results are doubtful; see the notes after them.", "substrate": {"formula": "GeS", "space_group": "Pnma", "lattice_lengths_A": [10.519, 3.602, 4.409], "face": "(001)", "cells_in_the_ending": 1, "outer_planes_before_relaxing": "Ge, S₂ at 1.6 Å, Ge at 2.2 Å", "on_the_relaxed_bare_face": "each element's outermost atom lies at a depth of 0.0 Å for Ge and 1.2 Å for S", "hse06_gap_eV": 1.69, "r2scan_rvv10_gap_without_spin_orbit_coupling_eV": 1.3, "spin_orbit_coupling_included": true, "bare_ionisation_energy_eV": 5.11, "bare_electron_affinity_eV": 3.42}, "film": {"formula": "AcH2", "space_group": "Fm-3m", "lattice_lengths_A": [5.901, 5.901, 5.901], "face": "(111)", "cells_in_the_ending": 1, "outer_planes_before_relaxing": "H, Ac at 0.9 Å, H at 1.7 Å", "on_the_relaxed_bare_face": "each element's outermost atom lies at a depth of 0.0 Å for H and 0.9 Å for Ac", "note": "The lattice lengths are the unstrained crystal's, and the bare levels the strained film's.", "bare_work_function_eV": 2.32}, "fit": "5 cells of AcH₂(111) on 2 of GeS(001), with [1-21] along [010], in 75.8 Å² and 140 atoms; the film is strained by +0.8% and −0.3% in the plane and +0.1% along its normal", "values": {"electron_barrier_eV": 0.94, "hole_barrier_eV": 0.75, "work_of_separation_J_per_m2": 1.06, "shortest_distance_across_A": 2.9, "interface_dipole_eV": -2.04}, "standard_errors": {}, "definitions": {"electron_barrier_eV": "The substrate's conduction edge less the Fermi level.", "hole_barrier_eV": "The Fermi level less the substrate's valence edge.", "work_of_separation_J_per_m2": "The energy to part the interface into two relaxed slabs, with the film still strained.", "shortest_distance_across_A": "The shortest distance between an atom of the substrate and one of the film.", "interface_dipole_eV": "How far joining raises the film's levels against the substrate's, from where a common vacuum level puts them."}, "search": ["the learned potential PET-MAD, with D3's dispersion, relaxed 32 placings, and has a work of separation of 0.92 J/m² for this one", "GeS ends, before relaxing and in one cell of its face, in Ge, S₂ at 1.6 Å, Ge at 2.2 Å", "AcH₂ ends, before relaxing and in one cell of its face, in H, Ac at 0.9 Å, H at 1.7 Å"], "other_endings": [], "bonding": "shortest distance across 2.90 Å (H–Ge, the film's atom first); contacts within 1.17 times their covalent radii and 0.7 Å of both atoms' shortest: Ac–S 6.6 per nm² at 2.90–3.25 Å, Ac–Ge 9.2 per nm² at 3.20–3.52 Å", "structure": {"cell_A": [[-7.204, 0.0, 0.0], [-3.602, -10.519, 0.0], [0.0, 0.0, 50.4]], "symbols": "Ge S S Ge Ge S S Ge Ge S S Ge Ge S S Ge Ge S S Ge Ge S S Ge Ge S S Ge Ge S S Ge Ge S S Ge Ge S S Ge Ge S S Ge Ge S S Ge Ge S S Ge Ge S S Ge Ge S S Ge Ge S S Ge Ge S S Ge Ge S S Ge Ge S S Ge Ge S S Ge H Ac H H Ac H H Ac H H Ac H H Ac H H Ac H H Ac H H Ac H H Ac H H Ac H H Ac H H Ac H H Ac H H Ac H H Ac H H Ac H H Ac H H Ac H H Ac H H Ac H", "substrate_atoms": 80, "positions_from_the_learned_potential_A": [[-4.5, -10.05, 7.6], [-6.3, -9.04, 8.87], [-4.5, -1.59, 8.89], [-6.31, -6.6, 9.36], [-6.3, -1.27, 10.48], [-4.5, -6.89, 10.94], [-6.3, -3.63, 11.07], [-4.5, -9.26, 11.67], [-4.5, -3.94, 12.66], [-6.3, -8.91, 13.26], [-4.5, -1.59, 13.36], [-6.3, -6.56, 13.91], [-6.3, -1.3, 14.96], [-4.5, -6.85, 15.51], [-6.3, -3.66, 15.57], [-4.5, -9.22, 16.12], [-4.5, -3.96, 17.16], [-6.3, -8.92, 17.71], [-4.5, -1.59, 17.77], [-6.3, -6.56, 18.32], [-6.3, -1.3, 19.37], [-4.5, -6.85, 19.92], [-6.3, -3.66, 19.98], [-4.5, -9.22, 20.53], [-4.5, -3.96, 21.57], [-6.3, -8.92, 22.12], [-4.5, -1.59, 22.18], [-6.3, -6.56, 22.73], [-6.3, -1.3, 23.78], [-4.51, -6.85, 24.41], [-6.32, -3.64, 24.35], [-4.55, -9.21, 24.91], [-4.55, -3.85, 26.01], [-6.34, -9.04, 26.61], [-4.45, -1.53, 26.46], [-6.56, -6.83, 27.3], [-6.07, -0.86, 27.92], [-4.61, -7.11, 28.71], [-6.03, -3.52, 28.88], [-4.44, -5.02, 29.72], [-8.1, -10.05, 7.6], [-9.9, -9.04, 8.87], [-0.9, -1.59, 8.89], [-2.7, -6.6, 9.36], [-2.7, -1.27, 10.48], [-8.11, -6.89, 10.94], [-2.7, -3.63, 11.07], [-8.1, -9.26, 11.67], [-8.1, -3.94, 12.66], [-9.9, -8.91, 13.26], [-0.9, -1.59, 13.36], [-2.7, -6.56, 13.91], [-2.7, -1.3, 14.96], [-8.1, -6.85, 15.51], [-2.7, -3.66, 15.57], [-8.1, -9.22, 16.12], [-8.1, -3.96, 17.16], [-9.91, -8.92, 17.71], [-0.9, -1.59, 17.77], [-2.7, -6.56, 18.32], [-2.7, -1.3, 19.37], [-8.1, -6.85, 19.92], [-2.7, -3.66, 19.98], [-8.1, -9.22, 20.53], [-8.1, -3.96, 21.57], [-9.91, -8.92, 22.12], [-0.9, -1.59, 22.18], [-2.7, -6.56, 22.73], [-2.7, -1.3, 23.78], [-8.11, -6.87, 24.37], [-2.69, -3.65, 24.46], [-8.07, -9.28, 24.87], [-8.04, -3.94, 25.97], [-9.88, -9.12, 26.56], [-0.87, -1.54, 26.73], [-9.54, -6.95, 27.56], [-2.32, -1.6, 28.59], [-8.21, -7.49, 29.54], [-2.62, -4.1, 28.52], [-8.06, -3.29, 29.92], [-8.07, -3.33, 42.8], [-5.67, -3.33, 42.04], [-6.87, -5.44, 41.23], [-5.66, -3.33, 39.56], [-6.85, -5.44, 38.68], [-8.04, -3.33, 37.89], [-6.86, -5.44, 36.18], [-8.06, -3.33, 35.41], [-5.64, -3.33, 34.58], [-8.08, -3.34, 32.92], [-5.64, -3.32, 32.11], [-6.76, -5.41, 31.55], [-4.47, -5.43, 42.8], [-2.07, -5.44, 42.04], [-3.26, -7.54, 41.23], [-2.05, -5.44, 39.56], [-3.25, -7.54, 38.68], [-4.44, -5.44, 37.89], [-3.26, -7.54, 36.18], [-4.44, -5.45, 35.4], [-2.03, -5.46, 34.48], [-4.43, -5.46, 32.86], [-1.98, -5.49, 31.91], [-3.29, -7.55, 31.5], [-4.47, -9.64, 42.8], [-9.27, -9.64, 42.04], [-6.87, -1.23, 41.23], [-9.26, -9.64, 39.56], [-6.85, -1.23, 38.68], [-4.44, -9.64, 37.89], [-6.86, -1.23, 36.18], [-4.43, -9.64, 35.35], [-9.25, -9.62, 34.35], [-4.41, -9.62, 32.73], [-9.24, -9.64, 31.64], [-6.84, -1.28, 31.36], [-8.07, -7.54, 42.8], [-5.67, -7.54, 42.04], [-6.87, -9.64, 41.23], [-5.66, -7.54, 39.56], [-6.85, -9.65, 38.68], [-8.04, -7.54, 37.89], [-6.86, -9.65, 36.18], [-8.03, -7.57, 35.37], [-5.64, -7.55, 34.38], [-8.04, -7.62, 32.78], [-5.68, -7.57, 31.74], [-6.82, -9.7, 31.28], [-4.47, -1.23, 42.8], [-2.07, -1.23, 42.04], [-3.26, -3.33, 41.23], [-2.05, -1.23, 39.56], [-3.25, -3.33, 38.68], [-4.44, -1.23, 37.89], [-3.26, -3.34, 36.18], [-4.45, -1.2, 35.38], [-2.04, -1.22, 34.51], [-4.47, -1.15, 32.79], [-2.04, -1.22, 31.99], [-3.23, -3.33, 31.46]], "relaxed_positions_A": [[-4.5, -10.05, 7.6], [-6.3, -9.04, 8.87], [-4.5, -1.59, 8.89], [-6.31, -6.6, 9.36], [-6.3, -1.27, 10.48], [-4.5, -6.89, 10.94], [-6.3, -3.63, 11.07], [-4.5, -9.26, 11.67], [-4.5, -3.94, 12.66], [-6.3, -8.91, 13.26], [-4.5, -1.59, 13.36], [-6.3, -6.56, 13.91], [-6.3, -1.3, 14.96], [-4.5, -6.85, 15.51], [-6.3, -3.66, 15.57], [-4.5, -9.22, 16.12], [-4.5, -3.96, 17.16], [-6.3, -8.92, 17.71], [-4.5, -1.59, 17.77], [-6.3, -6.56, 18.32], [-6.3, -1.3, 19.37], [-4.5, -6.85, 19.92], [-6.3, -3.66, 19.98], [-4.5, -9.22, 20.53], [-4.5, -3.96, 21.57], [-6.3, -8.92, 22.12], [-4.5, -1.59, 22.18], [-6.3, -6.56, 22.73], [-6.3, -1.3, 23.78], [-4.47, -6.85, 24.34], [-6.31, -3.66, 24.32], [-4.48, -9.2, 24.91], [-4.55, -3.88, 25.99], [-6.3, -8.96, 26.46], [-4.45, -1.49, 26.4], [-6.54, -6.65, 26.92], [-6.13, -0.72, 27.82], [-5.04, -7.09, 28.8], [-6.03, -3.53, 28.84], [-4.53, -5.11, 29.65], [-8.1, -10.05, 7.6], [-9.9, -9.04, 8.87], [-0.9, -1.59, 8.89], [-2.7, -6.6, 9.36], [-2.7, -1.27, 10.48], [-8.11, -6.89, 10.94], [-2.7, -3.63, 11.07], [-8.1, -9.26, 11.67], [-8.1, -3.94, 12.66], [-9.9, -8.91, 13.26], [-0.9, -1.59, 13.36], [-2.7, -6.56, 13.91], [-2.7, -1.3, 14.96], [-8.1, -6.85, 15.51], [-2.7, -3.66, 15.57], [-8.1, -9.22, 16.12], [-8.1, -3.96, 17.16], [-9.91, -8.92, 17.71], [-0.9, -1.59, 17.77], [-2.7, -6.56, 18.32], [-2.7, -1.3, 19.37], [-8.1, -6.85, 19.92], [-2.7, -3.66, 19.98], [-8.1, -9.22, 20.53], [-8.1, -3.96, 21.57], [-9.91, -8.92, 22.12], [-0.9, -1.59, 22.18], [-2.7, -6.56, 22.73], [-2.7, -1.3, 23.78], [-8.11, -6.91, 24.33], [-2.69, -3.65, 24.41], [-8.05, -9.35, 24.87], [-8.05, -3.96, 25.93], [-9.81, -9.04, 26.57], [-0.92, -1.53, 26.69], [-9.02, -6.9, 27.74], [-2.45, -1.68, 28.49], [-8.55, -7.51, 29.97], [-2.59, -4.23, 28.43], [-8.1, -3.31, 29.82], [-8.16, -3.32, 42.83], [-5.75, -3.33, 42.08], [-6.95, -5.43, 41.27], [-5.74, -3.33, 39.59], [-6.94, -5.43, 38.71], [-8.13, -3.33, 37.92], [-6.94, -5.44, 36.21], [-8.16, -3.32, 35.42], [-5.73, -3.34, 34.57], [-8.15, -3.35, 32.95], [-5.75, -3.35, 32.03], [-6.92, -5.44, 31.9], [-4.55, -5.43, 42.83], [-2.15, -5.43, 42.08], [-3.35, -7.54, 41.27], [-2.14, -5.43, 39.59], [-3.33, -7.54, 38.71], [-4.53, -5.43, 37.92], [-3.34, -7.54, 36.21], [-4.54, -5.44, 35.4], [-2.11, -5.46, 34.49], [-4.58, -5.41, 32.91], [-2.15, -5.43, 31.95], [-3.38, -7.59, 32.51], [-4.55, -9.64, 42.83], [-9.36, -9.64, 42.08], [-6.95, -1.22, 41.27], [-9.34, -9.64, 39.59], [-6.94, -1.23, 38.71], [-4.53, -9.64, 37.92], [-6.94, -1.23, 36.21], [-4.53, -9.64, 35.34], [-9.32, -9.62, 34.39], [-4.55, -9.67, 32.69], [-9.31, -9.61, 31.82], [-6.9, -1.22, 31.44], [-8.16, -7.53, 42.83], [-5.75, -7.54, 42.08], [-6.95, -9.64, 41.27], [-5.74, -7.54, 39.59], [-6.94, -9.64, 38.71], [-8.13, -7.54, 37.92], [-6.94, -9.64, 36.21], [-8.09, -7.56, 35.38], [-5.72, -7.54, 34.4], [-8.05, -7.59, 32.87], [-5.81, -7.53, 31.72], [-6.88, -9.73, 31.42], [-4.55, -1.22, 42.83], [-2.15, -1.22, 42.08], [-3.35, -3.33, 41.27], [-2.14, -1.22, 39.59], [-3.33, -3.33, 38.71], [-4.53, -1.22, 37.92], [-3.34, -3.33, 36.21], [-4.54, -1.2, 35.37], [-2.12, -1.22, 34.48], [-4.53, -1.18, 32.78], [-2.08, -1.27, 31.97], [-3.34, -3.3, 31.59]], "largest_force_eV_per_A": 0.073}, "notes_on_the_results": {"warnings": ["The joined cell has rearranged, moving an atom of S in GeS by 1.5 Å and an atom of H in AcH₂ by 1.4 Å, and another search could end elsewhere.", "The crystals have begun to react or mix, and the values include that. These atoms have lost at least half of their shortest bonds to their own crystal, and are bonded to the other: 1 S of GeS (from Ge to Ac)."]}, "run_times": ["structure search with the learned potential PET-MAD and D3 (140 atoms): 257 s on 16 vCPUs (Intel Xeon).", "r²SCAN+rVV10 potentials and edges of a bulk crystal in our DFT code (8 atoms): 6 s on 16 vCPUs (Intel Xeon).", "HSE06 band edges of a bulk crystal in our DFT code (8 atoms): 6 s on 16 vCPUs (AMD EPYC).", "r²SCAN+rVV10 relaxation of a slab in our DFT code, 2 runs (60 to 140 atoms): 127 to 2,977 s each on 16 vCPUs (AMD EPYC).", "r²SCAN+rVV10 single point of a slab in our DFT code (140 atoms): 919 s on 60 vCPUs (AMD EPYC).", "r²SCAN+rVV10 relaxation of a slab in our DFT code (80 atoms): 124 s on 16 vCPUs (AMD EPYC).", "r²SCAN+rVV10 single point of a slab in our DFT code (80 atoms): 109 s on 16 vCPUs (AMD EPYC).", "r²SCAN+rVV10 single point of a slab in our DFT code (60 atoms): 128 s on 16 vCPUs (AMD EPYC)."]}